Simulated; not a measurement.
{"series": "Competing phases: a (110) superlattice of rock-salt MgO and another oxide, with 3 and 1 planes of cations in turn, stress-free", "what_changes": "that oxide", "about": "These values are gathered from the members' own records, and the series may have further members that aren't given here. A pair of members is compared in the methods that have both. The methods disagree on it if two put it in opposite orders, each by more than any stated margin, and it's otherwise too close to tell if one is within that margin. Signs are counted likewise. A percentage is null where the mean size is within the margin. Agreement between methods doesn't show that they're right.", "quantities": [{"quantity": "its energy over the compounds into which it could split, in meV per formula unit", "methods_and_checks": ["DFT in VASP at 0 K, in small ordered cells, from structures that the learned potential PET-MAD proposed. Each functional has its own relaxations, but for HSE06, which is on the r²SCAN+rVV10 structures. For such cells it has no check against measurements."], "members": [{"member": "BeO", "r²SCAN+rVV10": 255.0, "PBEsol": 250.0, "LDA": 263.8, "HSE06": 250.1}, {"member": "CaO", "r²SCAN+rVV10": 209.3, "PBEsol": 172.2, "LDA": 180.4, "HSE06": 202.7}, {"member": "ZnO", "r²SCAN+rVV10": 34.3, "PBEsol": 46.7, "LDA": 44.5, "HSE06": 61.9}], "agreement": {"margin": 1.5, "all methods": {"on_each_member's_sign": {"agree": 3, "disagree": 0}, "on_each_pair's_order": {"agree": 3, "disagree": 0}}, "PBEsol against r²SCAN+rVV10": {"on_each_member's_sign": {"agree": 3, "disagree": 0}, "on_each_pair's_order": {"agree": 3, "disagree": 0}, "mean_difference": -9.9, "mean_absolute_difference_as_percent_of_the_mean_size": 10.9, "mean_absolute_difference_in_changes_between_members_as_percent_of_their_mean_size": 22.4}, "LDA against r²SCAN+rVV10": {"on_each_member's_sign": {"agree": 3, "disagree": 0}, "on_each_pair's_order": {"agree": 3, "disagree": 0}, "mean_difference": -3.3, "mean_absolute_difference_as_percent_of_the_mean_size": 9.6, "mean_absolute_difference_in_changes_between_members_as_percent_of_their_mean_size": 17.7}, "HSE06 against r²SCAN+rVV10": {"on_each_member's_sign": {"agree": 3, "disagree": 0}, "on_each_pair's_order": {"agree": 3, "disagree": 0}, "mean_difference": 5.37, "mean_absolute_difference_as_percent_of_the_mean_size": 7.8, "mean_absolute_difference_in_changes_between_members_as_percent_of_their_mean_size": 15.5}}}]}